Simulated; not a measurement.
{"title": "Ordered monolayers of R–PO(OH)₂ (R = phenyl) on bare monoclinic ZrO₂(-111)", "method": "Plane-wave PAW DFT in VASP 6.6.1, at 0 K with no vibrations. rev-vdW-DF2 relaxed the structures, and r²SCAN+rVV10, optB88-vdW and BEEF-vdW are single points on those. The three vdW-DFs use VASP's recommended PAW datasets at 500 eV, and r²SCAN+rVV10 harder ones at 600 eV. The single points have real-space projectors, a dipole correction and on a metal a finer mesh of k-points than the relaxations. Smearing is Gaussian, of 0.15 eV on a metal and otherwise 0.03, and energies are extrapolated to none. At each density, rigid molecules with extended chains were packed from random starts, the learned potential PET-MAD-S with D3 relaxed and varied the best of those, and DFT relaxed the lowest few. The free molecule is the lowest of up to four conformers, with its chain extended. A second search on the potential began from the lowest arrangements of the heads and their protons that it had found with ethyl tails.", "known_errors": "This kind of calculation missed our marks against measured monolayers, each of which was compared at its measured density, or else at the one with the lowest energy per molecule. For 33 layers the change of work function was off by 0.5 to 0.6 eV (69 to 87%, by the functional), mostly too negative, which is about as poor as guessing one value. Only 8 of those were measured from a clean face, and there rev-vdW-DF2 was off by 0.4 eV (56%). The tilts of 22 were off by 23° (109%), mostly too large. The thicknesses of 13 were off by 18%, and the densities of 18 by 19%, both mostly too small. The energies are unchecked. A second, harder search of 55 random layers found a packing over 0.1 eV lower for 3 of them, by up to 0.3 eV (16%). It moved their changes of work function, which depend strongly on the packing, by about 0.14 eV (12%) on average, and by up to 1.6 eV. Finer k-points moved 16 layers' energies by at most 0.02 eV (0.3% on average). The layer is a perfect crystal with at most three molecules in its cell, on a flat face. So small a cell can space the heads unevenly, which overstates a layer's crowding. A real layer has disordered chains, domains and pinholes, and may rebuild the face, as thiolates do on Cu, Ag and Au by binding adatoms. The search started from the stated form of the head, with acidic protons free to move, so another form may be lower. No barrier to forming the layer, or to its falling apart, was calculated. The energies leave out the entropy that a gas loses on binding, and any solvent, so they don't by themselves say which density forms. ", "face": {"name": "bare monoclinic ZrO₂(-111)", "made": "The slab was cut from the bulk crystal, with 3 trilayers, of which the lowest is held. Its back is bare and relaxed. It keeps the lattice constants of r²SCAN+rVV10, and was relaxed again in each layer's own cell."}, "molecule": {"formula": "C₆H₇O₃P", "smiles": "OP(=O)(O)c1ccccc1", "R": "phenyl"}, "equation": "R–PO(OH)₂ → RPO₃H* + H*", "notation": "* marks what is on the face, and a negative energy is downhill from the clean face and the gas. The H* is on one of the face's anions. A tilt is from the face's normal, and the thickness runs from the clean face's highest atom to each molecule's highest, both other than H, and is averaged over the cell's molecules. The change of work function is that of the vacuum level over the face, against that under the slab. It leaves out band bending.", "layers": [{"molecules_per_nm²": 4.51, "area_per_molecule_Å²": 22.2, "molecules_in_the_cell": 2, "k_points": "3×3", "energy_of_the_equation_per_molecule_eV": {"rev-vdW-DF2": -2.78, "r²SCAN+rVV10": -3.09, "optB88-vdW": -3.08, "BEEF-vdW": -2.08}, "energy_per_area_in_rev-vdW-DF2_eV_per_nm²": -12.5, "change_of_work_function_eV": {"rev-vdW-DF2": -1.27, "r²SCAN+rVV10": -1.21, "optB88-vdW": -1.27, "BEEF-vdW": -1.16}, "tilt_of_each_tail_degrees": [9, 30], "thickness_Å": 6.3, "each_molecule's_bonds_to_the_face_Å": ["O–Zr 2.13, O–Zr 2.18", "O–Zr 2.20"], "packings_relaxed_with_the_potential": 462, "DFT's_other_packings_above_it_eV_per_molecule": [0.12, 0.12]}, {"molecules_per_nm²": 2.25, "area_per_molecule_Å²": 44.3, "molecules_in_the_cell": 1, "k_points": "3×3", "energy_of_the_equation_per_molecule_eV": {"rev-vdW-DF2": -3.57, "r²SCAN+rVV10": -4.0, "optB88-vdW": -3.76, "BEEF-vdW": -2.96}, "energy_per_area_in_rev-vdW-DF2_eV_per_nm²": -8.1, "change_of_work_function_eV": {"rev-vdW-DF2": -1.23, "r²SCAN+rVV10": -1.17, "optB88-vdW": -1.22, "BEEF-vdW": -1.11}, "tilt_of_each_tail_degrees": [10], "thickness_Å": 6.0, "each_molecule's_bonds_to_the_face_Å": ["O–Zr 2.14, O–Zr 2.17, O–Zr 2.25"], "packings_relaxed_with_the_potential": 216, "DFT's_other_packings_above_it_eV_per_molecule": [0.1], "notes_on_the_results": {"doubts": ["Protons moved as it relaxed. In each cell the molecules have given 2 to the face, where by the equation they give 1. The values are of the relaxed structure."]}}], "between_the_densities": {"molecules_per_nm²_with_the_lowest_energy_per_molecule": {"rev-vdW-DF2": 2.25, "r²SCAN+rVV10": 2.25, "optB88-vdW": 2.25, "BEEF-vdW": 2.25}, "one_density_is_within_0.05_eV_of_the_lowest_in_every_method": true, "energy_of_each_added_molecule_eV": {"from 2.25 to 4.51 per nm²": {"rev-vdW-DF2": -2.0, "r²SCAN+rVV10": -2.2, "optB88-vdW": -2.4, "BEEF-vdW": -1.2}}, "note": "An added molecule's energy is a small difference between two layers, which magnifies their errors several times."}, "structure_of_one_layer": {"molecules_per_nm²": 4.51, "cell_Å": [[6.32, 3.705, 0.0], [-5.65, 3.705, 0.0], [0.0, 0.0, 36.0]], "atoms_Å": ["O -3.97 3.23 1.00 held", "O 5.03 4.15 1.45 held", "O -1.21 4.24 1.54 held", "Zr -2.44 2.35 1.90 held", "O 2.58 4.36 1.93 held", "Zr 3.83 2.60 2.15 held", "Zr 0.66 3.83 2.43 held", "O 1.80 2.03 2.14 held", "Zr 0.59 0.35 2.43 held", "O 0.23 5.85 2.95 held", "O -0.56 2.26 3.15 held", "O -3.38 3.10 3.50 held", "O 3.76 2.93 4.14", "O 1.04 3.90 4.53", "O 0.25 0.30 4.74", "Zr -0.12 5.78 5.09", "O -1.39 4.16 5.30", "Zr -0.27 2.30 5.31", "Zr -3.36 3.55 5.51", "O -2.24 1.73 5.54", "Zr 2.82 3.85 5.78", "O 1.79 1.86 6.08", "O 1.66 5.68 6.32", "O 4.56 3.01 6.66", "O -0.31 2.59 7.39", "O -3.05 3.63 7.74", "O 2.46 3.70 7.91", "Zr 1.41 1.73 8.20", "O 0.22 0.11 8.58", "Zr 1.98 5.68 8.54", "Zr 4.53 3.33 8.74", "O -0.07 5.13 8.55", "Zr -1.27 3.55 9.01", "O -2.32 1.61 9.28", "O -2.50 5.46 9.52", "O 0.51 2.69 9.82", "O -4.69 1.81 10.64", "P -5.54 2.79 11.46", "O -4.66 4.09 11.52", "O -6.92 3.07 10.84", "C -5.74 2.27 13.17", "C -6.67 2.95 13.97", "C -6.70 2.74 15.35", "C -5.80 1.86 15.94", "C -4.88 1.17 15.14", "C -4.84 1.37 13.76", "H -2.37 1.48 11.15", "H -7.38 3.65 13.50", "H -7.44 3.27 15.96", "H -5.81 1.70 17.02", "H -4.17 0.48 15.60", "H -4.12 0.84 13.15", "O -2.21 1.65 12.12", "P -1.29 2.93 12.37", "O 0.17 2.53 12.54", "O -1.53 3.87 11.17", "C -1.94 3.56 13.91", "C -2.87 4.61 13.96", "C -3.48 4.94 15.17", "C -3.15 4.26 16.34", "C -2.19 3.24 16.30", "C -1.59 2.89 15.09", "H 0.68 2.76 10.79", "H -3.12 5.15 13.05", "H -4.23 5.74 15.18", "H -3.64 4.52 17.28", "H -1.91 2.71 17.22", "H -0.86 2.08 15.06", "H -2.45 5.35 10.50", "H 0.58 1.21 12.02"]}, "run_times": ["rev-vdW-DF2 relaxation of a molecule in VASP, with the learned potential PET-MAD-S choosing the steps, 2 runs (17 atoms): 363 to 450 s each on 32 vCPUs (AMD EPYC, Intel Xeon).", "single points of a molecule in VASP, in rev-vdW-DF2, optB88-vdW, BEEF-vdW (17 atoms): 207 s on 32 vCPUs (Intel Xeon).", "single points of a molecule in VASP, in r²SCAN+rVV10 (17 atoms): 248 s on 32 vCPUs (AMD EPYC).", "search over packings with the learned potential PET-MAD-S and D3, 10 runs (62 to 70 atoms): 394 to 1,129 s each on 32 vCPUs (AMD EPYC, Intel Xeon).", "rev-vdW-DF2 relaxation in VASP, with the learned potential PET-MAD-S choosing the steps, 5 runs (53 to 70 atoms): 469 to 830 s each on 32 vCPUs (AMD EPYC, Intel Xeon).", "rev-vdW-DF2 relaxation in VASP, with the learned potential PET-MAD-S choosing the steps, 3 runs (36 atoms): 632 to 652 s each on 16 vCPUs (AMD EPYC, Intel Xeon).", "single points in VASP, in rev-vdW-DF2, optB88-vdW, BEEF-vdW, 2 runs (53 to 70 atoms): 416 to 503 s each on 32 vCPUs (AMD EPYC).", "single points in VASP, in r²SCAN+rVV10, 3 runs (36 to 70 atoms): 521 to 690 s each on 32 vCPUs (AMD EPYC).", "single points in VASP, in rev-vdW-DF2, with spin, 2 runs (53 to 70 atoms): 378 to 487 s each on 32 vCPUs (AMD EPYC).", "single points in VASP, in rev-vdW-DF2, optB88-vdW, BEEF-vdW (36 atoms): 695 s on 16 vCPUs (Intel Xeon).", "search over packings with the learned potential PET-MAD-S and D3, 10 runs (49 to 53 atoms): 247 to 461 s each on 16 vCPUs (AMD EPYC)."]}